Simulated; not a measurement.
{"series": "Clusters of 6 atoms on bare TiC(100)", "what_changes": "the metal", "about": "These values are gathered from the members' own records, and the series may have further members that aren't given here. A pair of members is compared in the methods that have both. The methods disagree on it if two put it in opposite orders, each by more than any stated margin, and it's otherwise too close to tell if one is within that margin. Signs are counted likewise. A percentage is null where the mean size is within the margin. Agreement between methods doesn't show that they're right.", "quantities": [{"quantity": "heaped less flat, for the whole cluster (positive if flat is lower), in eV", "methods_and_checks": ["Slab DFT in our DFT code, on the lowest flat and heaped clusters that a search with learned potentials and DFT found. Each semilocal method relaxed those, and any hybrid's or VASP's values are single points. A positive binding is a gain. One that breaks or much stretches a bond of the slab counts as reacted, and is used only where no other was found, or where most clusters react. A cluster is heaped if an atom sits on top of others, or stands over 1.2 Å above one and clearly further from the slab, so an upright one counts. Any other is called flat, and can be tilted, puckered or even three-dimensional. Either may be a saddle. This method missed our own marks against measurements. In r²SCAN+rVV10, dimers' binding on metals had a median error of 47% (0.09 eV; always guessing the measured median gives 34%), too strong in 6 of 14, with the right sign in 10 of 11 changes over 0.1 eV. Lone atoms' binding, nearly all on metals, had a median error of 26% (0.53 eV; always guessing the measured median gives 15%), too strong in 21 of 26, with the right sign in 48 of 62 changes over 0.1 eV. Whether the flat cluster of six is the lower gave the observed wetting in 50 of 59 pairs, and wrongly said 'wets' in 9 and 'does not wet' in 0, while guessing that metals alone are wetted gets 50. No nitride, silica or passivated face was among these. The search can miss a form's lowest cluster, and the slab, its mesh or a sheet's cell can be too small. A search of twice the effort from another seed, on 25 random pairs whose surface mostly stays intact, ended over 0.1 eV lower for 8 of 129 structures and as much higher for 1 (by at most 1.2 eV, or 11% of that one's binding against free atoms). It found 6 forms that the first hadn't, and missed 3. With a denser mesh (and a metal one layer thicker) or a wider sheet, the binding per atom of 12 clusters of four against free atoms moved by at most 0.09 eV (2%). Heaped less flat moved by at most 0.11 eV (10% of its mean size), but for one case whose new search missed the lowest heap, by 2.0 eV."], "members": [{"member": "Ag", "r²SCAN+rVV10": -0.23, "RPBE": -0.47, "PBEsol": -0.19}, {"member": "Au", "r²SCAN+rVV10": -0.67, "RPBE": -0.78, "PBEsol": -0.64}, {"member": "Bi", "note": "Its own record lists doubts.", "r²SCAN+rVV10": 0.86, "RPBE": 0.53, "PBEsol": 0.91}, {"member": "Co", "note": "Its own record lists doubts.", "r²SCAN+rVV10": 0.4, "RPBE": 0.09}, {"member": "Cu", "r²SCAN+rVV10": 0.23, "RPBE": 0.0, "PBEsol": 0.28}, {"member": "Fe", "r²SCAN+rVV10": 0.2, "RPBE": 0.1}, {"member": "In", "note": "Its own record lists doubts.", "r²SCAN+rVV10": 0.27, "RPBE": 0.19, "PBEsol": 0.18}, {"member": "Ir", "note": "Its own record lists doubts.", "r²SCAN+rVV10": 0.98, "RPBE": 0.82, "PBEsol": 1.18}, {"member": "Mg", "note": "Its own record lists doubts.", "r²SCAN+rVV10": 0.74, "RPBE": 0.65, "PBEsol": 0.88}, {"member": "Mn", "r²SCAN+rVV10": 0.22, "RPBE": 0.17, "PBEsol": 0.43}, {"member": "Mo", "note": "Its own record lists doubts.", "r²SCAN+rVV10": 1.52, "RPBE": 1.25, "PBEsol": 1.51}, {"member": "Nb", "note": "Its own record lists doubts.", "r²SCAN+rVV10": 1.15, "RPBE": 0.99, "PBEsol": 1.06}, {"member": "Ni", "note": "Its own record lists doubts.", "r²SCAN+rVV10": 0.31, "RPBE": -0.02}, {"member": "Pd", "note": "Its own record lists doubts.", "r²SCAN+rVV10": 0.37, "RPBE": 0.21, "PBEsol": 0.3}, {"member": "Pt", "note": "Its own record lists doubts.", "r²SCAN+rVV10": -0.32, "RPBE": -0.5, "PBEsol": -0.22}, {"member": "Re", "r²SCAN+rVV10": 1.45, "RPBE": 1.28, "PBEsol": 1.49}, {"member": "Rh", "note": "Its own record lists doubts.", "r²SCAN+rVV10": 0.94, "RPBE": 0.88, "PBEsol": 1.13}, {"member": "Ru", "note": "Its own record lists doubts.", "r²SCAN+rVV10": 1.8, "RPBE": 1.81, "PBEsol": 2.21}, {"member": "Sb", "note": "Its own record lists doubts.", "r²SCAN+rVV10": 1.04, "RPBE": 0.8, "PBEsol": 1.12}, {"member": "Sn", "note": "Its own record lists doubts.", "r²SCAN+rVV10": 1.01, "RPBE": 0.75, "PBEsol": 0.98}, {"member": "Ta", "note": "Its own record lists doubts.", "r²SCAN+rVV10": 1.0, "RPBE": 0.73, "PBEsol": 0.93}, {"member": "Ti", "note": "A reacted structure lies 0.3 eV lower in r²SCAN+rVV10. Its own record lists doubts.", "r²SCAN+rVV10": 0.35, "RPBE": 0.37, "PBEsol": 0.69}, {"member": "W", "note": "Its own record lists doubts.", "r²SCAN+rVV10": 1.2, "RPBE": 0.91, "PBEsol": 1.17}, {"member": "Zn", "note": "Its own record lists doubts.", "r²SCAN+rVV10": 0.01, "RPBE": 0.02, "PBEsol": 0.04}], "agreement": {"margin": 0.05, "RPBE against r²SCAN+rVV10": {"on_each_member's_sign": {"agree": 21, "disagree": 0, "too_close_to_tell": 3}, "on_each_pair's_order": {"agree": 241, "disagree": 8, "too_close_to_tell": 27}, "mean_difference": -0.169, "mean_absolute_difference_as_percent_of_the_mean_size": 23.9, "mean_absolute_difference_in_changes_between_members_as_percent_of_their_mean_size": 18.0}, "PBEsol against r²SCAN+rVV10": {"on_each_member's_sign": {"agree": 20, "disagree": 0, "too_close_to_tell": 1}, "on_each_pair's_order": {"agree": 182, "disagree": 7, "too_close_to_tell": 21}, "mean_difference": 0.0724, "mean_absolute_difference_as_percent_of_the_mean_size": 14.1, "mean_absolute_difference_in_changes_between_members_as_percent_of_their_mean_size": 20.0}}}, {"quantity": "binding per atom, against lone adatoms, in eV", "methods_and_checks": ["Slab DFT in our DFT code, on the lowest flat and heaped clusters that a search with learned potentials and DFT found. Each semilocal method relaxed those, and any hybrid's or VASP's values are single points. A positive binding is a gain. One that breaks or much stretches a bond of the slab counts as reacted, and is used only where no other was found, or where most clusters react. A cluster is heaped if an atom sits on top of others, or stands over 1.2 Å above one and clearly further from the slab, so an upright one counts. Any other is called flat, and can be tilted, puckered or even three-dimensional. Either may be a saddle. This method missed our own marks against measurements. In r²SCAN+rVV10, dimers' binding on metals had a median error of 47% (0.09 eV; always guessing the measured median gives 34%), too strong in 6 of 14, with the right sign in 10 of 11 changes over 0.1 eV. Lone atoms' binding, nearly all on metals, had a median error of 26% (0.53 eV; always guessing the measured median gives 15%), too strong in 21 of 26, with the right sign in 48 of 62 changes over 0.1 eV. Whether the flat cluster of six is the lower gave the observed wetting in 50 of 59 pairs, and wrongly said 'wets' in 9 and 'does not wet' in 0, while guessing that metals alone are wetted gets 50. No nitride, silica or passivated face was among these. The search can miss a form's lowest cluster, and the slab, its mesh or a sheet's cell can be too small. A search of twice the effort from another seed, on 25 random pairs whose surface mostly stays intact, ended over 0.1 eV lower for 8 of 129 structures and as much higher for 1 (by at most 1.2 eV, or 11% of that one's binding against free atoms). It found 6 forms that the first hadn't, and missed 3. With a denser mesh (and a metal one layer thicker) or a wider sheet, the binding per atom of 12 clusters of four against free atoms moved by at most 0.09 eV (2%). Heaped less flat moved by at most 0.11 eV (10% of its mean size), but for one case whose new search missed the lowest heap, by 2.0 eV."], "members": [{"member": "Ag", "r²SCAN+rVV10": 0.65, "RPBE": 0.53, "PBEsol": 0.66}, {"member": "Al", "note": "Its own record lists doubts.", "r²SCAN+rVV10": 0.98, "RPBE": 0.88, "PBEsol": 1.0}, {"member": "Au", "r²SCAN+rVV10": 0.78, "RPBE": 0.64, "PBEsol": 0.78}, {"member": "Bi", "note": "Its own record lists doubts.", "r²SCAN+rVV10": 0.52, "RPBE": 0.49, "PBEsol": 0.53}, {"member": "Co", "note": "Its own record lists doubts.", "r²SCAN+rVV10": 0.97, "RPBE": 0.86}, {"member": "Cu", "r²SCAN+rVV10": 0.81, "RPBE": 0.67, "PBEsol": 0.82}, {"member": "Fe", "r²SCAN+rVV10": 0.8, "RPBE": 0.76}, {"member": "In", "note": "Its own record lists doubts.", "r²SCAN+rVV10": 0.42, "RPBE": 0.29, "PBEsol": 0.46}, {"member": "Ir", "note": "Its own record lists doubts.", "r²SCAN+rVV10": 1.2, "RPBE": 1.08, "PBEsol": 1.22}, {"member": "Mg", "note": "Its own record lists doubts.", "r²SCAN+rVV10": 0.57, "RPBE": 0.65, "PBEsol": 0.69}, {"member": "Mn", "r²SCAN+rVV10": 0.93, "RPBE": 0.95, "PBEsol": 1.09}, {"member": "Mo", "note": "Its own record lists doubts.", "r²SCAN+rVV10": 1.21, "RPBE": 1.16, "PBEsol": 1.27}, {"member": "Nb", "note": "Its own record lists doubts.", "r²SCAN+rVV10": 1.11, "RPBE": 1.05, "PBEsol": 1.19}, {"member": "Ni", "note": "Its own record lists doubts.", "r²SCAN+rVV10": 0.74, "RPBE": 0.65}, {"member": "Pd", "note": "Its own record lists doubts.", "r²SCAN+rVV10": 0.47, "RPBE": 0.32, "PBEsol": 0.5}, {"member": "Pt", "note": "Its own record lists doubts.", "r²SCAN+rVV10": 0.68, "RPBE": 0.55, "PBEsol": 0.75}, {"member": "Re", "r²SCAN+rVV10": 1.57, "RPBE": 1.49, "PBEsol": 1.6}, {"member": "Rh", "note": "Its own record lists doubts.", "r²SCAN+rVV10": 0.75, "RPBE": 0.68, "PBEsol": 0.78}, {"member": "Ru", "note": "Its own record lists doubts.", "r²SCAN+rVV10": 1.09, "RPBE": 1.13, "PBEsol": 1.27}, {"member": "Sb", "note": "Its own record lists doubts.", "r²SCAN+rVV10": 0.52, "RPBE": 0.48, "PBEsol": 0.52}, {"member": "Sn", "note": "Its own record lists doubts.", "r²SCAN+rVV10": 0.96, "RPBE": 0.85, "PBEsol": 0.93}, {"member": "Ta", "note": "Its own record lists doubts.", "r²SCAN+rVV10": 1.13, "RPBE": 1.08, "PBEsol": 1.2}, {"member": "Ti", "note": "A reacted structure lies 0.3 eV lower in r²SCAN+rVV10. Its own record lists doubts.", "r²SCAN+rVV10": 0.4, "RPBE": 0.55, "PBEsol": 0.62}, {"member": "W", "note": "Its own record lists doubts.", "r²SCAN+rVV10": 1.29, "RPBE": 1.24, "PBEsol": 1.35}, {"member": "Zn", "note": "Its own record lists doubts.", "r²SCAN+rVV10": 0.89, "RPBE": 0.39, "PBEsol": 0.87}], "agreement": {"margin": 0.04, "RPBE against r²SCAN+rVV10": {"on_each_member's_sign": {"agree": 25, "disagree": 0}, "on_each_pair's_order": {"agree": 250, "disagree": 18, "too_close_to_tell": 32}, "mean_difference": -0.0808, "mean_absolute_difference_as_percent_of_the_mean_size": 12.1, "mean_absolute_difference_in_changes_between_members_as_percent_of_their_mean_size": 31.5}, "PBEsol against r²SCAN+rVV10": {"on_each_member's_sign": {"agree": 22, "disagree": 0}, "on_each_pair's_order": {"agree": 203, "disagree": 5, "too_close_to_tell": 23}, "mean_difference": 0.0532, "mean_absolute_difference_as_percent_of_the_mean_size": 6.7, "mean_absolute_difference_in_changes_between_members_as_percent_of_their_mean_size": 19.0}}}, {"quantity": "energy per atom over the bulk metal, in eV", "methods_and_checks": ["Slab DFT in our DFT code, on the lowest flat and heaped clusters that a search with learned potentials and DFT found. Each semilocal method relaxed those, and any hybrid's or VASP's values are single points. A positive binding is a gain. One that breaks or much stretches a bond of the slab counts as reacted, and is used only where no other was found, or where most clusters react. A cluster is heaped if an atom sits on top of others, or stands over 1.2 Å above one and clearly further from the slab, so an upright one counts. Any other is called flat, and can be tilted, puckered or even three-dimensional. Either may be a saddle. This method missed our own marks against measurements. In r²SCAN+rVV10, dimers' binding on metals had a median error of 47% (0.09 eV; always guessing the measured median gives 34%), too strong in 6 of 14, with the right sign in 10 of 11 changes over 0.1 eV. Lone atoms' binding, nearly all on metals, had a median error of 26% (0.53 eV; always guessing the measured median gives 15%), too strong in 21 of 26, with the right sign in 48 of 62 changes over 0.1 eV. Whether the flat cluster of six is the lower gave the observed wetting in 50 of 59 pairs, and wrongly said 'wets' in 9 and 'does not wet' in 0, while guessing that metals alone are wetted gets 50. No nitride, silica or passivated face was among these. The search can miss a form's lowest cluster, and the slab, its mesh or a sheet's cell can be too small. A search of twice the effort from another seed, on 25 random pairs whose surface mostly stays intact, ended over 0.1 eV lower for 8 of 129 structures and as much higher for 1 (by at most 1.2 eV, or 11% of that one's binding against free atoms). It found 6 forms that the first hadn't, and missed 3. With a denser mesh (and a metal one layer thicker) or a wider sheet, the binding per atom of 12 clusters of four against free atoms moved by at most 0.09 eV (2%). Heaped less flat moved by at most 0.11 eV (10% of its mean size), but for one case whose new search missed the lowest heap, by 2.0 eV."], "members": [{"member": "Ag", "r²SCAN+rVV10": 0.7, "RPBE": 0.47, "PBEsol": 0.62}, {"member": "Al", "note": "Its own record lists doubts.", "r²SCAN+rVV10": -0.11, "RPBE": 0.01, "PBEsol": -0.1}, {"member": "Au", "r²SCAN+rVV10": 0.6, "RPBE": 0.29, "PBEsol": 0.51}, {"member": "Co", "note": "Its own record lists doubts.", "r²SCAN+rVV10": 0.96, "RPBE": 0.92}, {"member": "Cu", "r²SCAN+rVV10": 0.71, "RPBE": 0.57, "PBEsol": 0.63}, {"member": "Fe", "r²SCAN+rVV10": 1.04, "RPBE": 0.92}, {"member": "Ir", "note": "Its own record lists doubts.", "r²SCAN+rVV10": 1.31, "RPBE": 1.07, "PBEsol": 1.21}, {"member": "Mg", "note": "Its own record lists doubts.", "r²SCAN+rVV10": 0.08, "RPBE": 0.22, "PBEsol": 0.05}, {"member": "Mo", "note": "Its own record lists doubts.", "r²SCAN+rVV10": 1.47, "RPBE": 1.33, "PBEsol": 1.41}, {"member": "Nb", "note": "Its own record lists doubts.", "r²SCAN+rVV10": 1.11, "RPBE": 1.06, "PBEsol": 1.08}, {"member": "Ni", "note": "Its own record lists doubts.", "r²SCAN+rVV10": 0.85, "RPBE": 0.66}, {"member": "Pd", "note": "Its own record lists doubts.", "r²SCAN+rVV10": 0.44, "RPBE": 0.22, "PBEsol": 0.36}, {"member": "Pt", "note": "Its own record lists doubts.", "r²SCAN+rVV10": 0.58, "RPBE": 0.35, "PBEsol": 0.53}, {"member": "Re", "r²SCAN+rVV10": 1.76, "RPBE": 1.57, "PBEsol": 1.67}, {"member": "Rh", "note": "Its own record lists doubts.", "r²SCAN+rVV10": 0.88, "RPBE": 0.67, "PBEsol": 0.83}, {"member": "Ru", "note": "Its own record lists doubts.", "r²SCAN+rVV10": 1.28, "RPBE": 1.09, "PBEsol": 1.24}, {"member": "Ta", "note": "Its own record lists doubts.", "r²SCAN+rVV10": 1.48, "RPBE": 1.37, "PBEsol": 1.37}, {"member": "Ti", "note": "A reacted structure lies 0.3 eV lower in r²SCAN+rVV10. Its own record lists doubts.", "r²SCAN+rVV10": 0.69, "RPBE": 0.69, "PBEsol": 0.65}, {"member": "W", "note": "Its own record lists doubts.", "r²SCAN+rVV10": 2.03, "RPBE": 1.83, "PBEsol": 1.88}, {"member": "Zn", "note": "Its own record lists doubts.", "r²SCAN+rVV10": 0.37, "RPBE": 0.31, "PBEsol": 0.33}], "agreement": {"margin": 0.04, "RPBE against r²SCAN+rVV10": {"on_each_member's_sign": {"agree": 19, "disagree": 0, "too_close_to_tell": 1}, "on_each_pair's_order": {"agree": 174, "disagree": 1, "too_close_to_tell": 15}, "mean_difference": -0.13, "mean_absolute_difference_as_percent_of_the_mean_size": 17.0, "mean_absolute_difference_in_changes_between_members_as_percent_of_their_mean_size": 21.0}, "PBEsol against r²SCAN+rVV10": {"on_each_member's_sign": {"agree": 17, "disagree": 0}, "on_each_pair's_order": {"agree": 129, "disagree": 0, "too_close_to_tell": 7}, "mean_difference": -0.0653, "mean_absolute_difference_as_percent_of_the_mean_size": 7.2, "mean_absolute_difference_in_changes_between_members_as_percent_of_their_mean_size": 6.3}}}]}